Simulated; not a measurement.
{"film": "amorphous In–Ga–Zn oxide (In:Ga:Zn = 4:2:3)", "defect": "a doubly ionised oxygen vacancy", "series": "Oxygen vacancies in whole cells of amorphous In–Ga–Zn oxides, from film to film", "method": "Plane-wave PAW DFT in our DFT code, at the one k-point (¼, ¼, ¼) and at the film's own fixed lattice. r²SCAN found the structures, with the middle of a smooth cutoff at 330 eV in the searches and then at 540 eV. HSE06, DD-PBE0 and HISS are single points at those structures, at 510 eV. DD-PBE0 has 1/ε∞ = 0.267 of exact exchange, by the film's calculated ε∞, and HISS is a double range-separated hybrid. An even number of electrons was relaxed without spin, and then tested for a lower magnetic state in r²SCAN, but not in the hybrids. \"HSE06, relaxed\" has each structure converged again in HSE06. The search alone was at the k-point (½, ½, ½). A site is named by the metals about its O in the perfect film. A vacancy's site is the O's place that is left over when all O are matched to those by the least movement. The vacancy was relaxed at every O, and again with each near O halfway into it. Further starts came from a learned potential, which relaxed nine hard shakes at every O, and annealed the 16 lowest sites for 16 ps at up to 900 K. The neutral vacancy was relaxed at every O and about the lowest ionised forms, with metals drawn together, but had no anneal of its own, which may raise the level. A neutral form counts only if it keeps its electrons, though one that gives them to the conduction band may lie lower. A minimum or a hop wasn't kept if its atoms that move over 0.5 Å (16 or more, for a neutral form) form a chain across the cell, and so join their own images. A glass can relax for good when it's disturbed. So at low or limiting minima the defect was undone and the film relaxed, and any gain of over 0.05 eV was added back there, and at each minimum that is nearer to that film than to the first. That test can miss a gain, so a low site may still owe some of its depth to one. It can also find a gain that a form hadn't taken, which puts that form too high. A vacancy's O was put back in its own place and in other holes, 24 of them for the lowest sites. Hops between those minima were then tried in rounds, the likeliest to carry the flow first, by nudged elastic bands, and each saddle was converged and relaxed down both sides. It gets the lesser of their gains, and lies no lower than either. A converged elastic band also joins its own ends, at its top, and a low one that failed to was run longer, with twice the images. A band can step over a narrow saddle or a gain, or pass through a minimum or a hop that spans the cell, and so may join its ends too low. A minimum's chain across the cell was counted from the first film. But once the search had ended, up to two refused minima of charge +2 were tested further, if they lay over 0.05 eV under the lowest and had no chain as counted from a film that had relaxed for good. Each was kept if it stayed that low after more tests for a gain, and also after allowing for its change against plain vacancies in a cell four times as large. A gain that those tests found was also added back at any kept minimum that is nearer to its film than to every earlier one. The long-range barrier is the top of the lowest way that was found from a site to its own periodic image, over the cell's lowest site, without the zero-point energy. The diffusivity D is that of one defect in equilibrium on the whole periodic network, as the mean of three axes. The search aims at the lowest way in any direction, so D is often that of one channel, which repeats from cell to cell. Rates are from harmonic transition-state theory with quantum modes and no thermal expansion, times Skodje and Truhlar's tunnelling factor for a parabolic barrier. A prefactor is one saddle's rate divided by exp(−barrier/kT), so it includes the zero-point energy, which the barrier leaves out. Every method's rate has r²SCAN's prefactor, in which any other mode within 15 cm⁻¹ of zero counts as 15. The modes are the whole cell's, at the search's settings. A site's share of the time includes its vibrations' free energy, and a rate from the lowest site counts only for that site's share. Only the sites and saddles that matter most were converged at 540 eV, and have their own hybrids and modes. The rest keep the search's energies, moved as those moved on average, though a hybrid can reorder them by a few tenths of an eV. A linear fit of ours, of the hybrids' energies to interatomic distances, then picked any further minima of charge +2 that a hybrid might put under the lowest, and up to three of those were converged too. One was passed over if it lay in another relaxed film, or if its own or a neighbour's undoing showed a gain in r²SCAN, or by that fit one of over half its depth in a hybrid. No value is the fit's. It also picked saddles to converge, where their assumed heights made a hybrid's way across seem too low or too high. A step's free energy is never taken as lower than that of either end. Where unconverged minima more than halved D in that way, the weightiest were converged too. A missed hop would make D too low, and a missed deeper site too high. A real film also has rarer and deeper sites than one cell, and other defects that trap, so fewer defects should move more slowly there. A formation energy has the Fermi level at the same method's conduction edge, with the atoms at rest, counts O from ½O₂ and H from ½H₂, and has Kumagai and Oba's correction for a charge's images, as the mean over the cell's converged structures at that charge. The level is the Fermi level at which the lowest forms that were found at the two charges tie, wherever they lie in the cell. It's counted from that edge, so one in the gap is negative. D is the vacancy's, as the net flow of O that it carries, and not a tracer's. D at the edge is for the Fermi level at the conduction edge, if the ionised vacancy freely becomes the cell's lowest neutral one, which is assumed not to move. That one's hops would raise it, and a lower neutral form would lower it. It leaves out the charge +1, and the change in vibrations between those two. In, Ga and Zn count as bonded to O within 2.65, 2.35 and 2.5 Å, and to H within 2.45, 2.2 and 2.25. A bond to O is broken or made if it passes that by 0.15 Å on both sides.", "film's_making": "The film is modelled by 6 cubic, periodic and stoichiometric cells of 168 atoms, with no surface and no hydrogen of their own. A learned potential cooled each from a melt, at 10 K/ps from 1,900 to 700 K, at no pressure. 2 more of this film's cells were dropped for beginning to crystallise. r²SCAN relaxed the cells to zero pressure, though a cube keeps a shear stress of about 1 GPa, and aged them: it put a vacancy (neutral, and +2) or a proton at each O, or a hydride beside each metal atom, relaxed, undid that and relaxed again, and kept any form that was over 0.04 eV lower with no O–O or metal–metal bond. A wider search can still find lower ones. A sputtered or ALD film isn't made so, and its structure may differ.", "known_errors": "An ionised vacancy's change fills much of so small a cell, so one cell's figures are rough. In six cells of different compositions, r²SCAN's search went on with more starts at every O, about 65% more hops and a longer anneal at 1,000 K. That found a lower way across in three, by 0.10 to 0.32 eV, and moved the barrier by 0.13 eV (root mean square; 9%) and D at 300 °C by 0.9 of a decade. In 12 cells the lowest site and the two weightiest saddles were converged again in a cell eight times as large, in r²SCAN at the lower cutoff and with no new search. The heights of 19 saddles moved by 0.27 eV (root mean square; 19% of the mean barrier), and by up to 0.8, while 5 didn't converge. None of those cells was of lowered density. A minimum that is nearer to several relaxed films than to the first takes the greatest of their gains, which may be too much. At the search's own sites every method takes r²SCAN's gain, which the lowest has in about a third of the cells. Some of a site's depth in a hybrid may be a gain of the film's that r²SCAN lacks. The remaining tests were of single hops in such films. At the full cutoff and with opposite finite differences, 12 hops' r²SCAN prefactors moved by 0.08 of a decade (root mean square; 20%), but the harmonic approximation itself wasn't tested. At the same structures, 31 r²SCAN barriers differed in VASP by 0.05 eV (root mean square; 6%). Against the RPA at the same structures, 36 barriers of defects with H were on average 12% lower in r²SCAN, and 7 to 8% in HSE06 and DD-PBE0, while HISS's scattered by 12%. For 24 of bare vacancies, the root mean square difference was 5% in HSE06 and DD-PBE0, 10% in r²SCAN and 14% in HISS.", "lab_check": "We found no measured barrier or rate that is known to be this defect's, so these values are unchecked. Models of films' anneals and transistors' drift that were built on like calculations have missed their tests against measurements.", "cell": {"name": "cell 1", "atoms": "In32 Ga16 Zn24 O96", "side_Å": 12.83, "film's_density_g/cm³": 6.04, "defects_per_cm³": "5e+20"}, "search": "717 relaxations and 630 tried hops gave 540 minima and 324 saddles that were kept. Of those, 5 sites and 16 tops were converged at 540 eV and kept, which in r²SCAN at 300 °C have 97% of the defect's time and 73% of the resistance. The main ones are given.", "lowest_sites": [{"site": "O 162 (In2GaZn)", "film's_change": {"furthest_move": "O by 1.61 Å", "move_over_0.5_Å": "10 O, 2 Ga, 1 In and 2 Zn", "bonds_broken": "3 In–O, 2 Ga–O and 4 Zn–O", "bonds_made": "7 In–O, 2 Ga–O and 3 Zn–O"}, "over_the_lowest_eV": {"r²SCAN": 0.0, "HSE06": 0.01, "DD-PBE0": 0.01, "HISS": 0.02, "HSE06, relaxed": 0.01}, "share_of_the_defect's_time_in_r²SCAN": {"100 °C": "9%", "400 °C": "2%"}, "notes": ["Here or in a minimum beside it the film itself has relaxed for good, for which 0.07 eV, from the search, was added to every method's energy."]}, {"site": "O 162 (In2GaZn)", "film's_change": {"furthest_move": "O by 1.62 Å", "move_over_0.5_Å": "10 O, 2 Ga, 3 Zn and 1 In", "bonds_broken": "3 In–O, 2 Ga–O and 4 Zn–O", "bonds_made": "7 In–O, 2 Ga–O and 4 Zn–O"}, "over_the_lowest_eV": {"r²SCAN": 0.01, "HSE06": 0.0, "DD-PBE0": 0.0, "HISS": 0.0, "HSE06, relaxed": 0.0}, "share_of_the_defect's_time_in_r²SCAN": {"100 °C": "5%", "400 °C": "1%"}, "notes": ["Here or in a minimum beside it the film itself has relaxed for good, for which 0.07 eV, from the search, was added to every method's energy."]}, {"site": "O 152 (In3Zn)", "film's_change": {"furthest_move": "O by 1.75 Å", "move_over_0.5_Å": "4 O", "bonds_broken": "2 In–O, 1 Ga–O and 2 Zn–O", "bonds_made": "4 In–O and 4 Zn–O"}, "over_the_lowest_eV": {"r²SCAN": 0.17, "HSE06": 0.38, "DD-PBE0": 0.43, "HISS": 0.78, "HSE06, relaxed": 0.36}, "share_of_the_defect's_time_in_r²SCAN": {"100 °C": "84%", "400 °C": "92%"}}], "lowest_way_across_in_r²SCAN": {"steps": 11, "sites": "O 164 (GaZn3), O 99 (InGa2), O 113 (InGa2), O 134 (In2Ga), O 86 (InGaZn), O 164 (GaZn3)"}, "limiting_steps": [{"step": "the film rearranges about the defect", "top": "a saddle", "sites": ["GaZn3"], "O_moves_Å": 0.88, "film's_change": {"furthest_move": "O by 0.88 Å", "move_over_0.5_Å": "2 O and 2 Zn", "bonds_broken": "1 Zn–O", "bonds_made": "2 Zn–O"}, "moving_O's_metals": "Ga at 1.86 Å (4 O), Zn at 2.16 Å (4 O), In at 2.27 Å (5 O), Zn at 2.44 Å (4 O)", "imaginary_wavenumber_cm⁻¹": 42, "over_the_lowest_site_eV": {"r²SCAN": 1.45, "HSE06": 1.6, "DD-PBE0": 1.65, "HISS": 2.01}, "prefactor_from_r²SCAN's_lowest_site_THz": {"100 °C": 1100.0, "200 °C": 760.0, "300 °C": 610.0, "400 °C": 540.0}, "share_of_the_network's_resistance_in_r²SCAN": {"100 °C": "38%", "400 °C": "22%"}, "sets_the_barrier_in": ["r²SCAN"], "notes": ["Converging it again in HSE06 moved an atom by 0.8 Å, to another structure, so that has no value.", "Here or in a minimum beside it the film itself has relaxed for good, for which 0.07 eV, from the search, was added to every method's energy."]}, {"step": "O moves into the vacancy", "top": "a saddle", "sites": ["In2Ga", "InGaZn"], "film's_change": {"furthest_move": "O by 1.66 Å", "move_over_0.5_Å": "4 O, 1 Ga and 1 Zn", "bonds_broken": "2 In–O, 1 Ga–O and 1 Zn–O", "bonds_made": "1 In–O, 2 Ga–O and 1 Zn–O"}, "moving_O's_metals": "In at 2.13 Å (6 O), In at 2.14 Å (6 O), In at 2.32 Å (5 O)", "imaginary_wavenumber_cm⁻¹": 123, "over_the_lowest_site_eV": {"r²SCAN": 1.45, "HSE06": 1.68, "DD-PBE0": 1.72, "HSE06, relaxed": 1.67}, "prefactor_from_r²SCAN's_lowest_site_THz": {"100 °C": 780.0, "200 °C": 550.0, "300 °C": 460.0, "400 °C": 410.0}, "share_of_the_network's_resistance_in_r²SCAN": {"100 °C": "18%", "400 °C": "11%"}}, {"step": "O moves into the vacancy", "top": "a saddle", "sites": ["In2Ga", "InGaZn"], "O_moves_Å": 1.65, "film's_change": {"furthest_move": "O by 1.65 Å", "move_over_0.5_Å": "3 O and 1 Ga", "bonds_broken": "1 In–O, 1 Ga–O and 1 Zn–O", "bonds_made": "1 In–O and 2 Ga–O"}, "moving_O's_metals": "In at 2.13 Å (6 O), In at 2.14 Å (6 O), In at 2.37 Å (5 O)", "imaginary_wavenumber_cm⁻¹": 134, "over_the_lowest_site_eV": {"r²SCAN": 1.44, "HSE06": 1.67, "HSE06, relaxed": 1.67}, "prefactor_from_r²SCAN's_lowest_site_THz": {"100 °C": 490.0, "200 °C": 360.0, "300 °C": 300.0, "400 °C": 270.0}, "share_of_the_network's_resistance_in_r²SCAN": {"100 °C": "14%", "400 °C": "9%"}}, {"step": "O moves into the vacancy", "top": "a saddle", "sites": ["InGaZn", "InGaZn"], "O_moves_Å": 3.06, "film's_change": {"furthest_move": "O by 3.06 Å", "move_over_0.5_Å": "7 O, 2 Ga and 1 Zn", "bonds_broken": "4 In–O and 3 Ga–O", "bonds_made": "4 In–O, 1 Ga–O and 2 Zn–O"}, "moving_O's_metals": "Ga at 1.87 Å (4 O), Zn at 1.88 Å (4 O), Ga at 2.09 Å (5 O)", "imaginary_wavenumber_cm⁻¹": 43, "over_the_lowest_site_eV": {"r²SCAN": 1.55, "HSE06": 1.64, "HSE06, relaxed": 1.64}, "prefactor_from_r²SCAN's_lowest_site_THz": {"100 °C": 240.0, "200 °C": 210.0, "300 °C": 200.0, "400 °C": 200.0}, "share_of_the_network's_resistance_in_r²SCAN": {"100 °C": "1%", "400 °C": "2%"}, "sets_the_barrier_in": ["DD-PBE0", "HISS"]}, {"step": "O moves into the vacancy", "top": "a saddle", "sites": ["In2Zn2", "In2Zn2"], "O_moves_Å": 2.92, "film's_change": {"furthest_move": "O by 2.92 Å", "move_over_0.5_Å": "1 O and 1 Zn", "bonds_broken": "2 In–O and 1 Zn–O", "bonds_made": "2 In–O and 2 Zn–O"}, "moving_O's_metals": "Zn at 2.08 Å (4 O), In at 2.15 Å (5 O), In at 2.32 Å (6 O), Zn at 2.39 Å (4 O)", "atoms_within_3.5_Å_of_the_moving_O_xyz": "O 0.00 0.00 0.00; Zn -0.86 -1.61 -1.00; In 1.54 0.88 1.22; In -2.03 0.41 1.06; Zn 0.75 1.20 -1.93; Zn 0.37 -1.89 1.72; O -2.50 -0.59 -0.82; O 1.77 2.04 -0.53; O -0.29 -2.92 0.21; O 2.17 -1.12 1.80; O -2.15 2.18 -0.07; O -1.48 -1.16 2.52; O -0.71 2.27 -2.33; O 0.79 0.91 3.18", "imaginary_wavenumber_cm⁻¹": 97, "over_the_lowest_site_eV": {"r²SCAN": 1.5, "HSE06": 1.64, "DD-PBE0": 1.67, "HISS": 1.92, "HSE06, relaxed": 1.62}, "prefactor_from_r²SCAN's_lowest_site_THz": {"100 °C": 51.0, "200 °C": 44.0, "300 °C": 41.0, "400 °C": 39.0}, "share_of_the_network's_resistance_in_r²SCAN": {"100 °C": "1%", "400 °C": "1%"}, "sets_the_barrier_in": ["HSE06", "HSE06, relaxed"], "notes": ["Here or in a minimum beside it the film itself has relaxed for good, for which 0.07 eV, from the search, was added to every method's energy."]}], "long-range_barrier_eV": {"r²SCAN": 1.45, "HSE06": 1.64, "DD-PBE0": 1.66, "HISS": 1.82, "HSE06, relaxed": 1.62}, "its_range_across_methods": {"eV": 0.38, "percent_of_their_mean": 23}, "that_barrier_plus_the_lowest_site's_formation_energy_eV": {"r²SCAN": 3.35, "HSE06": 3.53, "DD-PBE0": 4.29, "HISS": 4.49, "HSE06, relaxed": 3.57}, "plainly_relaxed_vacancies_over_the_lowest_site_in_r²SCAN_eV": {"least": 0.29, "median": 1.26}, "level_(+2/0)_between_the_lowest_forms,_from_the_conduction_edge_eV": {"r²SCAN": 0.51, "HSE06": 0.4, "DD-PBE0": 0.06, "HISS": 0.25, "HSE06, relaxed": 0.38}, "diffusivity": {"100 °C": {"log10_of_D_in_cm²/s": {"r²SCAN": -19.7, "HSE06": -21.4, "DD-PBE0": -21.9, "HISS": -24.7, "HSE06, relaxed": -21.2}, "range_in_decades": 5.0, "log10_of_D_at_the_edge": "the same"}, "200 °C": {"log10_of_D_in_cm²/s": {"r²SCAN": -15.9, "HSE06": -16.8, "DD-PBE0": -17.2, "HISS": -19.5, "HSE06, relaxed": -16.7}, "range_in_decades": 3.6, "log10_of_D_at_the_edge": "the same"}, "300 °C": {"log10_of_D_in_cm²/s": {"r²SCAN": -13.5, "HSE06": -13.8, "HISS": -16.1, "HSE06, relaxed": -13.8}, "range_in_decades": 2.6, "log10_of_D_at_the_edge": "the same"}, "400 °C": {"log10_of_D_in_cm²/s": {"r²SCAN": -11.8, "HSE06": -11.9, "DD-PBE0": -12.1, "HISS": -13.7, "HSE06, relaxed": -11.9}, "range_in_decades": 1.9, "log10_of_D_at_the_edge": "the same"}}, "Arrhenius_fit_of_D": {"activation_energy_eV": {"r²SCAN": 1.31, "HSE06": 1.58, "DD-PBE0": 1.63, "HISS": 1.83, "HSE06, relaxed": 1.55}, "log10_of_D0_in_cm²/s": {"r²SCAN": -2.0, "HSE06": 0.0, "DD-PBE0": 0.1, "HISS": 0.0, "HSE06, relaxed": -0.2}}, "notes": ["The defect was undone at 46 minima of charge +2, and gains of up to 0.07 eV were added back at 165 of all 540.", "At 1 of the converged sites and tops the run in relaxed HSE06 failed or moved away, so the HSE06 single point stands in, plus the others' mean change on relaxing."], "run_times": ["rough r²SCAN relaxations of a search, in our DFT code (168 atoms): 27 s on 8 vCPUs (AMD EPYC).", "rough r²SCAN searches for saddles, from guesses or nudged elastic bands, with their descents, in our DFT code, 210 runs (167 atoms): 25 to 173 s each on one H200.", "rough r²SCAN relaxations of a search, in our DFT code, 176 runs (168 atoms): 9 to 53 s each on one H200.", "rough r²SCAN nudged elastic bands with twice the images, and their saddles and descents, in our DFT code, 4 runs (167 atoms): 67 to 126 s each on one H200.", "r²SCAN relaxation and single point, in our DFT code, 6 runs (167 atoms): 12 to 23 s each on one H200.", "single points in HSE06, DD-PBE0, HISS, with the search for lower states, in our DFT code, 16 runs (167 atoms): 37 to 66 s each on one H200.", "HSE06 relaxation and single point, in our DFT code, 6 runs (167 atoms): 20 to 29 s each on one H200.", "the whole cell's rough r²SCAN force constants, by finite differences, in our DFT code, 15 runs (167 atoms): 112 to 208 s each on one H200.", "r²SCAN saddle search and single point, in our DFT code, 10 runs (167 atoms): 13 to 20 s each on one H200.", "HSE06 saddle search and single point, in our DFT code, 10 runs (167 atoms): 32 to 69 s each on one H200.", "the molecule O₂ in each method, in our DFT code (2 atoms): 291 s on 8 vCPUs (AMD EPYC).", "r²SCAN saddle search and single point, in our DFT code, 5 runs (167 atoms): 460 to 693 s each on 8 vCPUs (Intel Xeon).", "single points in HSE06, DD-PBE0, HISS, with the search for lower states, in our DFT code, 5 runs (167 atoms): 39 to 49 s each on one H100.", "HSE06 saddle search and single point, in our DFT code, 5 runs (167 atoms): 29 to 40 s each on one H100.", "the whole cell's rough r²SCAN force constants, by finite differences, in our DFT code, 5 runs (167 atoms): 137 to 158 s each on one H100."]}